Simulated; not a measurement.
{"series": "Adsorption of ZnEt2 on bare HfO₂", "what_changes": "its form and face", "about": "These values are gathered from the members' own records, and the series may have further members that aren't given here. A pair of members is compared in the methods that have both. The methods disagree on it if two put it in opposite orders, each by more than any stated margin, and it's otherwise too close to tell if one is within that margin. Signs are counted likewise. A percentage is null where the mean size is within the margin. Agreement between methods doesn't show that they're right.", "quantities": [{"quantity": "adsorption energy, in eV", "methods_and_checks": ["Plane-wave PAW DFT, with one adsorbate in a periodic slab's cell. A learned potential proposed the poses, r²SCAN+rVV10 relaxed the best, and the other functionals took its lowest structure, which they relaxed again on metals and left as it was elsewhere, so another form may be lower in them. Each value is for the lowest structure found in which the adsorbate stays whole, counted from the clean slab and the free adsorbate, and is negative for binding. A member that reacted in every start, or in effect in its lowest structure, is missing. Reactions weren't searched for and no barrier was calculated, so a member with no remark on a lower product may be only metastable too. Members can also differ in their cell, as each one's coverage shows, and unlike surfaces in their slab's thickness and in how fully they're ended."], "members": [{"member": "bare monoclinic HfO₂(-111)", "note": "0.8 per nm²; Zn bonded to the surface's O at 2.08 Å; its class is unchecked against measurements", "r²SCAN+rVV10": -1.64, "rev-vdW-DF2": -1.08, "RPBE-D3": -0.93, "HSE06-D3": -1.67, "ωB97M-V": -1.65}, {"member": "bare monoclinic HfO₂(001)", "note": "0.9 per nm²; C bonded to the surface's Hf at 2.45 Å; counted from a metastable form of the clean slab; its class is unchecked against measurements", "r²SCAN+rVV10": -1.99, "rev-vdW-DF2": -1.3, "RPBE-D3": -0.93, "HSE06-D3": -1.97, "ωB97M-V": -1.97}, {"member": "bare amorphous HfO₂", "note": "0.8 per nm²; C bonded to the surface's Hf at 2.33 Å; the search also met a lower product of a reaction, at -2.21 eV in r²SCAN+rVV10; its class is unchecked against measurements", "r²SCAN+rVV10": -1.8, "rev-vdW-DF2": -1.3, "RPBE-D3": -1.15, "HSE06-D3": -1.9, "ωB97M-V": -1.86}], "agreement": {"margin": 0.05, "all methods": {"on_each_member's_sign": {"agree": 3, "disagree": 0}, "on_each_pair's_order": {"agree": 1, "disagree": 1, "too_close_to_tell": 1}}, "rev-vdW-DF2 against r²SCAN+rVV10": {"on_each_member's_sign": {"agree": 3, "disagree": 0}, "on_each_pair's_order": {"agree": 2, "disagree": 0, "too_close_to_tell": 1}, "mean_difference": 0.583, "mean_absolute_difference_as_percent_of_the_mean_size": 32.2, "mean_absolute_difference_in_changes_between_members_as_percent_of_their_mean_size": 54.3}, "RPBE-D3 against r²SCAN+rVV10": {"on_each_member's_sign": {"agree": 3, "disagree": 0}, "on_each_pair's_order": {"agree": 1, "disagree": 1, "too_close_to_tell": 1}, "mean_difference": 0.807, "mean_absolute_difference_as_percent_of_the_mean_size": 44.6, "mean_absolute_difference_in_changes_between_members_as_percent_of_their_mean_size": 117.1}, "HSE06-D3 against r²SCAN+rVV10": {"on_each_member's_sign": {"agree": 3, "disagree": 0}, "on_each_pair's_order": {"agree": 3, "disagree": 0}, "mean_difference": -0.0367, "mean_absolute_difference_as_percent_of_the_mean_size": 2.8, "mean_absolute_difference_in_changes_between_members_as_percent_of_their_mean_size": 34.3}, "ωB97M-V against r²SCAN+rVV10": {"on_each_member's_sign": {"agree": 3, "disagree": 0}, "on_each_pair's_order": {"agree": 3, "disagree": 0}, "mean_difference": -0.0167, "mean_absolute_difference_as_percent_of_the_mean_size": 1.7, "mean_absolute_difference_in_changes_between_members_as_percent_of_their_mean_size": 22.9}}}]}